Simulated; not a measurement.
{"formula": "TiCrC", "space_group": "P-62m", "property": "orbital make-up of the electronic states", "method": {"name": "r²SCAN, with Löwdin's projections of the states", "program": "our DFT code", "known_error": "In our tests on 61 crystals, our DFT code and VASP agreed within 0.05 eV on a centre and 1 point on a share nine times in ten, but another choice of orbitals often changes a share by 10 to 60% of itself, and typically moves a centre by 0.1 eV, or by 0.3 for an early metal's d and 0.7 for a metal's p."}, "notes": ["Our DFT code projects the states on free atoms' orbitals, made orthogonal by Löwdin's method, and our own script averages over energy, so counts and shares are approximate.", "A shell's centre is the mean energy of the middle 80% of its filled states, over all its element's atoms, and its marks are the means around their 10% and 90% points. Its count includes its share of the bonds, so a formally empty shell has one too.", "Energies are from the Fermi level, and states are counted down to −17 eV. A shell may have gaps between its marks, so its centre is a mean and needn't be a level. Weight in a distant band can pull a mark far out, and the centre too.", "Densities of states are of both spins, and are converged to about 5%, except beside narrow peaks and in dips. Those at the Fermi level are averaged over about 0.1 eV, so beside a steep edge they take in its tail.", "The rest of the states lies in shells that aren't named, such as most elements' outer s, or in no orbital, as between the atoms. Most metals' empty p shells aren't projected on, so their neighbours' counts and shares take in part of that weight.", "The remaining notes are on the crystal's structure and ground state.", "r²SCAN can give a metal moments that are too large, or that the real one lacks, and can choose the wrong order."], "values": {"filled_shells": {"Ti 3d": {"electrons_per_atom": 2.9, "centre_eV": -2.61, "lower_mark_eV": -6.7, "upper_mark_eV": -0.9}, "Cr 3d": {"electrons_per_atom": 5.1, "centre_eV": -2.5, "lower_mark_eV": -5.9, "upper_mark_eV": -0.9}, "C 2p": {"electrons_per_atom": 3.4, "centre_eV": -4.31, "lower_mark_eV": -6.1, "upper_mark_eV": -1.9}}, "states_at_the_fermi_level_per_eV_per_atom": 0.21, "mean_states_per_eV_per_atom_in_ranges_from_the_fermi_level": {"−1.5 to 0 eV": 0.57, "−0.3 to 0 eV": 0.22, "0 to 0.3 eV": 0.35, "0 to 1.5 eV": 0.63}, "shares_at_the_fermi_level_percent": {"Cr 3d": 51, "Ti 3d": 38, "C 2p": 8, "the rest": 3}, "states_at_the_fermi_level_per_eV_per_atom_of_its_element": {"Ti 3d": 0.25, "Cr 3d": 0.33, "C 2p": 0.049}}, "structure": {"cell": {"a": 5.886, "c": 3.047}, "sites": [["Ti", "3f", 0.4095, 0, 0], ["Cr", "3g", 0.7516, 0, 0.5], ["C", "1a", 0, 0, 0], ["C", "2d", "1/3", "2/3", 0.5]], "relaxed_in": "r²SCAN", "starting_structure": "a guess, made by putting other elements into a known structure and scaling its cell"}, "ground_state": {"method": "r²SCAN", "program": "our DFT code", "energy_above_hull_meV_per_atom": 300, "magnetic_order": "ferromagnetic"}, "notes_on_the_results": {"notes": ["Within 1.5 eV of the Fermi level the density of states, per eV and atom and averaged over about 0.1 eV, is highest (1.28) at −1.20 eV. It stays above half of that from −2.73 to −0.88 eV. Within 1.5 eV of the Fermi level it is lowest (0.21) at −0.30 eV."]}, "run_times": {"this_property": ["Our DFT code, r²SCAN single point with density of states (9 atoms, 588 k-points, 3,718-point k-mesh for the density of states, spin-polarised): 33 s on 16 vCPUs (AMD EPYC)."]}}